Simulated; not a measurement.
{"property": "ideal strength in uniaxial strain", "host": "Ru", "host_structure": "fcc", "load": "uniaxial strain normal to (1 1 1)", "series": ["Ideal strengths of fcc Ru", "The ideal strength of fcc crystals in uniaxial strain normal to (1 1 1)"], "definition": "The crystal is stretched along z, the normal to (1 1 1), with that plane's lattice held, as in a film on a rigid substrate. Its atoms relax, and its planes may slide. The x axis is along [1 -1 0]. The ideal strength is the first peak of the true stress against the engineering strain, along a path that keeps the cell's periodicity and the symmetry that the load leaves. It is an upper bound for a crystal with no defects, and real ones usually fail far below it.", "method": "r²SCAN, PBEsol and RPBE each relaxed the crystal and followed its own path, in VASP 6.6.1 (a patched build), in a cell of 1 atom with 19,683 k-points and Methfessel–Paxton smearing of 0.16 eV. All values are from plane waves to 600 eV and the PAW dataset Ru_sv_GW. Stresses were corrected for the basis's Pulay stress. An optimiser of ours relaxed whatever the load's symmetry leaves free, until what was left should change the stress by about 1% or 0.02 GPa, though a point, even the peak, can be some 6% high where the crystal is about to give way. A fall of under 2% or 0.12 GPa isn't counted as a peak. The peak is the highest calculated point, so its strain can be off by half a step, and its stress can be about 2% low. The runs had no spin. r²SCAN's path was tested near its highest stress, and further back if it was unstable there. The test took the phonons by finite displacements (Phonopy), at the 32 wavevectors of a supercell of 32 atoms with 250 k-points, and long waves in every direction from the elastic constants under that stress. It misses instabilities at other wavevectors, and any that has healed by that strain. Wavevectors are in the conventional cell's reciprocal vectors. There is no spin–orbit coupling, zero-point motion or temperature.", "known_errors": "Values of this sort haven't been checked against measurements. In a sample of cases, a finer k-mesh with less smearing moved most peaks by under 1%, but several metals' by up to 7%. Where a curve pauses, the mesh can also decide whether that pause counts as the first peak, and so change the value severalfold. Single points in a second code, our DFT code, on the same structures gave most peak stresses within 2%, and all over 1 GPa within 6%. A metal's first slope is less certain than its peak. ", "doubts": ["Some of these results are doubtful; see the notes after them."], "peak_stress_GPa": {"r2SCAN": 54.3, "PBEsol": 56.7, "RPBE": 47.7}, "agreement": "The methods span 9 GPa, or 17% of their mean size.", "strain_at_the_peak_percent": {"r2SCAN": 18.0, "PBEsol": 21.0, "RPBE": 18.0}, "how_the_path_ends": {"r2SCAN, PBEsol and RPBE": "The stress passes through a smooth peak."}, "earlier_instability": "In r²SCAN the path becomes unstable at about 3.1% strain and 18.5 GPa, which is 34% of its highest stress, by a soft phonon at q = (1, 0, 0). Beyond that the crystal would leave this path. It may fail there, or turn into a less symmetric form that carries more, which wasn't followed.", "peak_stress_over_modulus_under_this_load_r2SCAN": 0.081, "unstrained_crystal": {"space_group": "Fm-3m (225)", "conventional_cell_to_which_the_indices_refer": {"r2SCAN": {"a_ang": 3.785}, "PBEsol": {"a_ang": 3.769}, "RPBE": {"a_ang": 3.829}}, "modulus_under_this_load_from_the_elastic_constants_r2SCAN_GPa": 673, "the_same_from_a_parabola_through_the_path's_first_three_points_r2SCAN_GPa": 669, "structure_r2SCAN": {"cell_ang": [[-1.338, -0.773, 2.185], [1.338, -0.773, 2.185], [0.0, 1.545, 2.185]], "atoms_ang": ["Ru 0.000 0.000 0.000"]}}, "path_r2SCAN": {"columns": ["strain_percent", "stress_GPa", "energy_meV_per_atom", "volume_change_percent", "the_Ru–Ru_bond_that_stretches_most_ang"], "rows": ["0.0 | 0.0 | 0.0 | 0.0 | 2.676", "1.2 | 7.69 | 3.8 | 1.2 | 2.698", "3.0 | 17.9 | 23.3 | 3.0 | 2.73", "6.0 | 31.7 | 86.8 | 6.0 | 2.784", "9.0 | 41.8 | 180.5 | 9.0 | 2.839", "12.0 | 48.6 | 295.7 | 12.0 | 2.894", "15.0 | 52.6 | 424.5 | 15.0 | 2.95", "18.0 | 54.3 | 560.5 | 18.0 | 3.006", "21.0 | 54.3 | 698.5 | 21.0 | 3.062", "24.0 | 53.1 | 834.9 | 24.0 | 3.119"]}, "tests_of_stability_r2SCAN": {"columns": ["strain_percent", "lowest_phonon", "stiffness_of_the_softest_long_wave_GPa"], "rows": ["3.0 | 0.51 THz at q = (1, 0, 0) | 110.2", "6.0 | 2.47i THz at q = (1, 0, 0) | 89.5", "9.0 | 3.93i THz at q = (1, 0, 0) | 68.7", "15.0 | 5.25i THz at q = (1, 0, 0) | 45.6"]}, "path_PBEsol_strain_percent_and_stress_GPa": "0.0 0.0; 1.2 7.93; 3.0 18.5; 6.0 32.6; 9.0 43.1; 12.0 50.2; 15.0 54.5; 18.0 56.5; 21.0 56.7; 24.0 55.6; 27.0 53.5", "path_RPBE_strain_percent_and_stress_GPa": "0.0 0.01; 1.2 6.81; 3.0 15.9; 6.0 28.0; 9.0 36.8; 12.0 42.7; 15.0 46.2; 18.0 47.7; 21.0 47.6; 24.0 46.5", "at_the_highest_stress_r2SCAN": {"space_group": "R-3m (166)", "stresses_xx_yy_zz_yz_xz_xy_GPa_tension_positive": [16.0, 16.0, 54.3, 0.0, 0.0, 0.0], "bonds_in_the_cell_with_their_lengths_unstrained_and_here_ang": ["3 Ru–Ru: 2.68 to 3.01", "3 Ru–Ru: 2.68 to 2.68"], "structure": {"cell_ang": [[-1.338, -0.773, 2.578], [1.338, -0.773, 2.578], [0.0, 1.545, 2.578]], "atoms_ang": ["Ru 0.000 0.000 0.000"]}}, "notes_on_the_results": {"doubts": ["At the highest stress, r²SCAN has a state with moments of up to 0.39 μB that is 2.3 meV an atom lower. On the same structure its stress is about 52.4 GPa, against 54.3 without spin."]}, "run_times": ["r²SCAN relaxation of the crystal, in VASP (1 atoms): 188 s on 16 vCPUs (AMD EPYC).", "r²SCAN relaxations along the path, in VASP (1 atoms): 434 s on 16 vCPUs (AMD EPYC).", "r²SCAN single point at the peak, and a trial of moments, in VASP (1 atoms): 182 s on 16 vCPUs (AMD EPYC).", "r²SCAN phonons and stiffness of the unstrained crystal, in VASP (32 atoms): 2,394 s on 32 vCPUs (AMD EPYC).", "r²SCAN phonons and stiffness of the strained crystal, in VASP, 4 runs (32 atoms): 3,772 to 5,506 s each on 32 vCPUs (AMD EPYC).", "PBEsol relaxation of the crystal, in VASP (1 atoms): 27 s on 16 vCPUs (AMD EPYC).", "PBEsol relaxations along the path, in VASP (1 atoms): 223 s on 16 vCPUs (Intel Xeon).", "RPBE relaxation of the crystal, in VASP (1 atoms): 34 s on 16 vCPUs (AMD EPYC).", "RPBE relaxations along the path, in VASP (1 atoms): 202 s on 16 vCPUs (Intel Xeon)."]}